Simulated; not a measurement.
{"formula": "Ca13In6F43", "space_group": "R3", "property": "orbital make-up of the electronic states", "method": {"name": "r²SCAN, with Löwdin's projections of the states", "program": "our DFT code", "known_error": "In our tests on 61 crystals, our DFT code and VASP agreed within 0.05 eV on a centre and 1 point on a share nine times in ten, but another choice of orbitals often changes a share by 10 to 60% of itself, and typically moves a centre by 0.1 eV, or by 0.3 for an early metal's d and 0.7 for a metal's p."}, "notes": ["Our DFT code projects the states on free atoms' orbitals, made orthogonal by Löwdin's method, and our own script averages over energy, so counts and shares are approximate.", "A shell's centre is the mean energy of the middle 80% of its filled states, over all its element's atoms, and its marks are the means around their 10% and 90% points. Its count includes its share of the bonds, so a formally empty shell has one too.", "What a shell has below the lowest energy that is counted, as in the 2s bands of N, O and F, is left out, so its count can be short.", "Energies are from the Fermi level, and states are counted down to −12 eV, or −17 for In 5s. A shell may have gaps between its marks, so its centre is a mean and needn't be a level. Weight in a distant band can pull a mark far out, and the centre too.", "Densities of states are of both spins, and are converged to about 5%, except beside narrow peaks and in dips. Those at the Fermi level are averaged over about 0.1 eV, so beside a steep edge they take in its tail.", "The rest of the states lies in shells that aren't named, such as most elements' outer s, or in no orbital, as between the atoms. Most metals' empty p shells aren't projected on, so their neighbours' counts and shares take in part of that weight.", "The empty d shell of Ca is projected on for the shares, and not for the counts.", "The d shell of Ca is wide enough to take in part of the neighbours' states, so its weight at the Fermi level can be too high.", "These states are calculated without spin–orbit coupling, which would split In 5p."], "caution": "The crystal's structure or ground state is in some doubt; see the notes after the results.", "structure": {"cell": {"a": 16.667, "c": 9.512}, "sites": [["Ca", "3a", 0, 0, 0], ["Ca", "9b", 0.0311, 0.7635, 0.3129], ["Ca", "9b", 0.0688, 0.5061, 0.6392], ["Ca", "9b", 0.0952, 0.3956, 0.2967], ["Ca", "9b", 0.1743, 0.7694, 0.6383], ["In", "9b", 0.0168, 0.8668, 0.6463], ["In", "9b", 0.1413, 0.0158, 0.2994], ["F", "3a", 0, 0, 0.4156], ["F", "9b", 0.0128, 0.9072, 0.2099], ["F", "9b", 0.0176, 0.8793, 0.8843], ["F", "9b", 0.0304, 0.7468, 0.5688], ["F", "9b", 0.038, 0.7569, 0.0591], ["F", "9b", 0.0664, 0.5012, 0.8831], ["F", "9b", 0.0689, 0.5142, 0.3901], ["F", "9b", 0.0864, 0.1935, 0.4628], ["F", "9b", 0.0878, 0.384, 0.5476], ["F", "9b", 0.0849, 0.3877, 0.0434], ["F", "9b", 0.1051, 0.0123, 0.6879], ["F", "9b", 0.1466, 0.018, 0.0531], ["F", "9b", 0.1678, 0.7674, 0.3936], ["F", "9b", 0.1806, 0.7781, 0.8842], ["F", "9b", 0.1932, 0.116, 0.4677]], "relaxed_in": "r²SCAN", "starting_structure": "a guess, made by putting other elements into another crystal's structure, and relaxing or resizing it with learned potentials"}, "values": {"filled_shells": {"In 5s": {"electrons_per_atom": 0.5, "centre_eV": -8.84, "lower_mark_eV": -10.3, "upper_mark_eV": -0.1}, "In 5p": {"electrons_per_atom": 0.5, "centre_eV": -8.45, "lower_mark_eV": -9.3, "upper_mark_eV": -7.2}, "F 2p": {"electrons_per_atom": 5.7, "centre_eV": -7.19, "lower_mark_eV": -8.7, "upper_mark_eV": -6.1}}, "states_at_the_fermi_level_per_eV_per_atom": 0.11, "mean_states_per_eV_per_atom_in_ranges_from_the_fermi_level": {"−1.5 to 0 eV": 0.011, "−0.3 to 0 eV": 0.053, "0 to 0.3 eV": 0.052, "0 to 1.5 eV": 0.075}, "shares_at_the_fermi_level_percent": {"In 5s": 58, "F 2p": 19, "In 5p": 2, "Ca 3d": 1, "the rest": 20}, "states_at_the_fermi_level_per_eV_per_atom_of_its_element": {"Ca 3d": 0.005, "In 5s": 0.63, "In 5p": 0.017, "F 2p": 0.03}}, "ground_state": {"method": "r²SCAN", "program": "our DFT code", "energy_above_hull_meV_per_atom": 18, "magnetic_order": "none"}, "notes_on_the_results": {"notes": ["Within 1.5 eV of the Fermi level the density of states, per eV and atom and averaged over about 0.1 eV, is highest (0.32) at +1.15 eV. It stays above half of that from +0.93 to +1.23 eV. Unaveraged, it is under 0.002, as in a gap or a very light band, from about −5.33 to −0.38 eV.", "The remaining notes are on the crystal's structure and ground state.", "The ground state's Fermi level lies about 0.4 eV above a gap of about 5.0 eV, with 1 electron between them for every 62 atoms, and about 0.2 eV below a gap of about 0.7 eV, with 1 hole between them for every 62 atoms. A functional without exact exchange, or a high symmetry, can spread out a carrier that the real crystal traps.", "In our runs, under 1% of the halogen-rich crystals that began from a measured structure were metals without moments. So the real crystal may distort, split its valences or take moments, and have a gap, though HSE06 seldom opened one in such a metal's own structure."]}, "run_times": {"this_property": ["Our DFT code, r²SCAN single point with density of states, 2 runs (62 atoms, 5×5×5 k-mesh, 9×9×9 k-mesh for the density of states): 11 to 31 min each on 16 vCPUs.", "Of these, the runs added for the analysis of the shells (methods run: r²SCAN) used 2.8 vCPU-hours.", "Of these, the runs added for the analysis of the Fermi level (methods run: r²SCAN) used 8.3 vCPU-hours.", "A calculation may also rest on runs that weren't added for it."]}}